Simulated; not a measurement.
{"reaction": "CoCp(CO)2 + CH3OH → Co(CH3O)(CO)2 + CpH", "what": "Protolysis in the gas: the CH3O of CH3OH takes the place of Cp on Co, and that leaves with its H.", "abbreviations": {"CpH": "cyclopentadiene, C5H6", "Cp": "cyclopentadienyl, C5H5"}, "about": "One reaction of two uncharged molecules in the gas. The first is a precursor for atomic layer or chemical vapour deposition, a fragment of one or the product of its earlier exchanges, and the other a co-reactant, etchant, by-product or radical that it may meet. Such reactions run where doses overlap, and are only analogues of those on a surface. The reaction was listed by rule, so the same pair may react faster in another way, and its molecules may never have been made. Each is taken as a monomer, though some, such as BH3 and many of Al's, dimerise. Formulas show which atoms are joined, and no multiple bonds.", "method": {"program": "PySCF 2.15.1, in Gaussian basis sets with density fitting. Elements beyond Kr have scalar-relativistic core potentials, and lighter ones no relativity.", "search": "The learned potential OrbMol-v2 searched each molecule's shapes, conformers and spins. It sought the path from random guesses with the bonds half made, and by drawing the free molecules together, and followed each saddle down on both sides. Isomers of one complex are taken to interconvert freely.", "structures": "The lowest few forms of each molecule and the lowest path's saddles were relaxed in ωB97X-D3(BJ), in def2-TZVP with def2-SVP on C and H. So were that path's intermediates, and the reactants' complex and the deepest one where the potential binds them by over 34 kJ/mol, in one whole spin. That functional also gave the harmonic vibrations (by finite differences), the dipoles, the Mayer bond orders and the Hirshfeld charges, whose free atoms are spherical, spin-restricted Hartree–Fock ones.", "energies": "Single points on those structures in def2-TZVPD, with no counterpoise correction. ωB97M-V is the main method, and each molecule has the spin that is lowest in it. Open shells are unrestricted, and so is a singlet saddle, pair's complex or molecule with a partly filled d shell, where ωB97X-D3(BJ) finds that lower. Those states were tested for stability only in that functional, from which the others start. The d⁰ molecules of Cr, Ru and Os were tested too, unless a doubt says otherwise, but are taken as open shells only where all four functionals prefer that by 8 kJ/mol or more, since exact exchange favours it. Other singlet molecules are restricted and untested. r²SCAN has no exact exchange, and usually puts barriers too low. Spin–orbit coupling is left out, but for the levels of free O, OH and halogen atoms, which are from separate first-order PBE0 runs in our DFT code.", "CCSD(T)": "On restricted Hartree–Fock orbitals with a frozen core, in def2-TZVPP, plus MP2's change on going to def2-QZVPP. It isn't extrapolated to a complete basis. Transition metals' outer s and p shells, and the d shells of Ga to Br and In to I, are correlated in these valence bases with no counterpoise correction, which overbinds their saddles and complexes (by up to 26 kJ/mol, or 39%, in a few tests in MP2).", "thermal_terms": "Ideal gases at 1 bar, of rigid rotors with unscaled harmonic vibrations, each in one conformer. The entropy of modes under about 100 cm⁻¹ is damped by Grimme's formula. All the methods share these terms.", "rates": "Transition-state theory from the free reactants over each saddle, with Eckart's tunnelling. That is in series with their meeting, as hard spheres 5 Å across, and with the products' parting, by detailed balance with such a meeting (or for a single product, with its falling apart at kT/h). They're forward rates, in the limit of high pressure, with any complex in a steady state. An error of 10 kJ/mol changes one eightfold at 300 °C. The shared entropies' error can be tenfold too, and isn't in the spread."}, "known_errors": ["Against measurements on small molecules, ωB97M-V missed three of our five marks. Its reaction enthalpies are off by 7 kJ/mol on average (8%) in 27 cases with no transition metal, which passed, and by 20 (24%) in 14 with one, which missed. Its 16 rates of abstraction are off threefold on average, which passed. Its 12 other rates are off twentyfold, and their changes between like cases by 106%, which missed. The worst are its only two of transition metals: Ti(NMe2)4 with NH3 is ten million times too slow, for no known reason, and Fe(CO)4 with H2, which changes spin, 20,000 times too fast. Its 20 activation energies are off by 7 kJ/mol (42%), which missed. In that order CCSD(T), which lacks that Ti case, is off by 6%, 16%, elevenfold, eightfold and 21%. Four more cases have no calculated rate. Nearly all the rates are of silanes and germanes, and none is of Mo, W, Ru, Rh or Ir, nor of an exchange between centres, a silylation, an addition to an oxo or a transfer of O.", "In 47 random cases with a rate, most of them small, a separate search from other random starts gave one over ten times higher in 1 (2%), by 300,000 times, and over ten times lower in 2.", "DFT refines only the potential's lowest saddle for a stage, unless that fails. "], "molecules": {"CoCp(CO)2": {"spin": "singlet", "reacting_bonds": ["Co–C 2.06 Å, order 0.51; summed over that group's 5 donor atoms, 2.08"], "charges_e": ["Co -0.00"], "dipole_D": 2.05, "symmetry_number": 1}, "CH3OH": {"spin": "singlet", "reacting_bonds": ["H–O 0.96 Å, order 0.98"], "dipole_D": 1.78, "symmetry_number": 1}, "Co(CH3O)(CO)2": {"spin": "triplet", "other_spins_over_it_kJ_mol": {"singlet, as one determinant that mixes spins (⟨S²⟩ is 0.65 in ωB97M-V), so the pure spin's gap can be twice this": {"ωB97M-V": 37.9, "PW6B95-D3(BJ)": 31.1, "PBE0-D3(BJ)": 32.9, "r²SCAN-D4": 15.3}}, "reacting_bonds": ["Co–O 1.79 Å, order 0.81"], "charges_e": ["Co +0.22"], "dipole_D": 2.16, "symmetry_number": 1}, "CpH": {"spin": "singlet", "reacting_bonds": ["H–C 1.11 Å, order 0.92"], "dipole_D": 0.49, "symmetry_number": 2}}, "reaction_enthalpy_at_298_K_kJ_mol": {"ωB97M-V": 132.6, "PW6B95-D3(BJ)": 141.4, "PBE0-D3(BJ)": 139.2, "r²SCAN-D4": 173.2, "CCSD(T)": 211.8, "range": "79.2 kJ/mol, 50% of their mean size", "signs": "agree"}, "of_which_zero_point_kJ_mol": -12.0, "reaction_entropy_at_298_K_J_mol_K": 54.3, "ωB97M-V_reaction_free_energy_at_1_bar_kJ_mol": {"100 °C": 112.9, "200 °C": 108.3, "300 °C": 103.8, "400 °C": 99.4}, "paths": [{"whole_spin": "singlet", "tries": 216, "path": "The lowest found. A lower one may exist.", "stages": [{"saddle_between": "the reactants' complex and the products' complex, by descents on the potential, whose saddle is like this one", "imaginary_mode_cm-1": "761i", "enthalpy_over_the_free_reactants_at_298_K_kJ_mol": {"ωB97M-V": 150.8, "PW6B95-D3(BJ)": 154.8, "PBE0-D3(BJ)": 142.1, "r²SCAN-D4": 135.1, "range": "19.7 kJ/mol, 14% of their mean size", "signs": "agree"}, "of_which_zero_point_kJ_mol": -10.1, "entropy_at_298_K_J_mol_K": -160.2, "parting": ["Co–C 2.33 Å, order 0.32; summed over that group's 5 donor atoms, 0.63", "H–O 1.40 Å, order 0.24"], "forming": ["Co–O 1.87 Å, order 0.57", "H–C 1.25 Å, order 0.64"], "charge_on_the_first_reactants_atoms_e": 0.08, "structure_Å": "Co 0.00 0.00 0.00; C 0.71 1.90 -2.25; H -0.04 2.65 -2.49; C 1.30 1.70 -0.93; H 1.25 2.43 -0.13; C 2.20 0.64 -1.01; H 2.88 0.30 -0.21; C 2.13 0.08 -2.35; H 2.97 -0.46 -2.80; C 1.26 0.99 -3.11; H 1.00 0.86 -4.16; C -1.27 -0.98 0.72; O -2.08 -1.64 1.18; C 0.00 1.08 1.39; O 0.00 1.76 2.30; C -0.99 -1.54 -2.24; H -1.36 -0.65 -2.79; H -1.84 -1.96 -1.67; H -0.69 -2.30 -2.99; O 0.10 -1.23 -1.41; H 1.23 -0.74 -2.08"}], "lowest_complexes_found": [{"what": "the products' complex", "enthalpy_over_the_free_reactants_at_298_K_kJ_mol": {"ωB97M-V": 107.1, "PW6B95-D3(BJ)": 119.2, "PBE0-D3(BJ)": 115.4, "r²SCAN-D4": 92.8, "range": "26.4 kJ/mol, 24% of their mean size", "signs": "agree"}, "entropy_at_298_K_J_mol_K": -174.6, "parting": ["Co–C 2.01 Å, order 0.48; summed over that group's 5 donor atoms, 2.32", "H–O 4.52 Å, order 0.00"], "forming": ["Co–O 1.90 Å, order 0.80", "H–C 1.10 Å, order 0.95"], "charge_on_the_first_reactants_atoms_e": 0.27}]}, {"whole_spin": "triplet", "tries": 192, "path": "The lowest found. A lower one may exist.", "stages": [{"saddle_between": "the reactants' complex and the products' complex, by descents on the potential, whose saddle is like this one", "imaginary_mode_cm-1": "509i", "enthalpy_over_the_free_reactants_at_298_K_kJ_mol": {"ωB97M-V": 104.6, "PW6B95-D3(BJ)": 118.4, "PBE0-D3(BJ)": 105.0, "r²SCAN-D4": 129.8, "range": "25.2 kJ/mol, 22% of their mean size", "signs": "agree"}, "of_which_zero_point_kJ_mol": -16.7, "entropy_at_298_K_J_mol_K": -134.5, "parting": ["Co–C 2.24 Å, order 0.30; summed over that group's 5 donor atoms, 0.60", "H–O 1.50 Å, order 0.21"], "forming": ["Co–O 1.96 Å, order 0.52", "H–C 1.22 Å, order 0.67"], "charge_on_the_first_reactants_atoms_e": 0.2, "spin_on_them": 1.94, "structure_Å": "Co 0.00 0.00 0.00; C 0.41 1.90 -1.93; H 0.79 1.47 -2.85; C 1.10 1.85 -0.63; H 2.11 1.47 -0.47; C 0.32 2.51 0.30; H 0.57 2.69 1.35; C -0.95 2.89 -0.33; H -1.50 3.78 0.00; C -0.77 2.57 -1.76; H -1.52 2.75 -2.53; C -0.05 -1.52 -1.10; O -0.14 -2.45 -1.75; C 0.38 -0.75 1.70; O 0.45 -1.20 2.74; C -2.91 -0.08 -0.50; H -3.90 0.28 -0.15; H -2.82 0.19 -1.57; H -2.93 -1.19 -0.44; O -1.88 0.46 0.28; H -1.61 1.91 -0.01"}]}], "rates": {"whole_spin": "triplet", "°C": [100, 200, 300, 400], "log10_rate_constant_cm3_per_molecule_and_s": {"ωB97M-V": [-28.2, -25.1, -23.0, -21.5], "PW6B95-D3(BJ)": [-30.2, -26.6, -24.2, -22.5], "PBE0-D3(BJ)": [-28.3, -25.1, -23.0, -21.5], "r²SCAN-D4": [-31.8, -27.8, -25.3, -23.4], "range": [3.6, 2.7, 2.3, 1.9]}, "ωB97M-V_log10_chance_per_collision": [-18.9, -15.7, -13.7, -12.2], "ωB97M-V_limited_at_300_°C_by": "a saddle", "ωB97M-V_tunnelling_factor_at_the_highest_saddle": [1.0, 1.0, 1.0, 1.0]}, "doubts": ["Some of these results are doubtful; see the notes after them."], "notes_on_the_results": {"doubts": ["The rate is the triplet path's, which the reactants in their lowest spins can reach only by a change of spin. That crossing wasn't calculated, and can make it far slower.", "The singlet path, which the reactants enter with no crossing, gives a log10 rate constant of -28.3 at 300 °C in ωB97M-V, which is what would remain if they never crossed on the way in."]}, "run_times": ["search over shapes, conformers and spins, with the learned potential OrbMol-v2, 4 runs (6 to 15 atoms): 12 to 104 s each on 4 vCPUs (AMD EPYC, Intel Xeon).", "ωB97X-D3(BJ) relaxations and vibrations, and single points in four functionals, in PySCF, 2 runs (10 to 15 atoms): 2,166 to 2,814 s each on 8 vCPUs (AMD EPYC).", "ωB97X-D3(BJ) relaxations and vibrations, and single points in four functionals, in PySCF, 2 runs (6 to 11 atoms): 31 to 154 s each on 4 vCPUs (AMD EPYC).", "search for a reaction's path, with the learned potential OrbMol-v2, 6 runs (21 atoms): 430 to 1,019 s each on 16 vCPUs (AMD EPYC, Intel Xeon).", "ωB97X-D3(BJ) saddle search and vibrations, and single points in four functionals, in PySCF, 2 runs (21 atoms): 2,473 to 4,371 s each on 8 vCPUs (AMD EPYC).", "ωB97X-D3(BJ) relaxation of a complex, its vibrations, and single points in four functionals, in PySCF (21 atoms): 2,992 s on 8 vCPUs (AMD EPYC).", "CCSD(T) in a triple-zeta basis, and MP2 in that and a quadruple-zeta one, in PySCF, 2 runs (10 to 15 atoms): 3,223 to 7,008 s each on 32 vCPUs (AMD EPYC).", "CCSD(T) in a triple-zeta basis, and MP2 in that and a quadruple-zeta one, in PySCF (6 atoms): 21 s on 4 vCPUs (AMD EPYC).", "CCSD(T) in a triple-zeta basis, and MP2 in that and a quadruple-zeta one, in PySCF (11 atoms): 295 s on 8 vCPUs (AMD EPYC)."]}